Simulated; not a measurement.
{"formula": "Bi7Nb3O18", "space_group": "P1", "property": "surface energy and band edges", "of": {"face": "(0 0 1)", "terminations": ["O, with O at 0.35 Å and O at 0.86 Å beneath it as cut", "O, with O at 1.38 Å and O at 1.68 Å beneath it as cut"]}, "method": {"name": "r²SCAN on a slab", "program": "dft"}, "notes": ["The cut parts a slightly buckled plane of atoms, and a face that ends in the whole plane can have very different values.", "The slab's two sides differ, so its energy and stress are their means, and any pair of numbers is in the order of the terminations.", "The slab is bare and stoichiometric. A learned potential (PET-OMat) chose its cut.", "The values leave out spin–orbit coupling."], "caution": "Some of these results are doubtful; see the notes after them.", "structure": {"cell": {"a": 6.668, "b": 7.623, "c": 16.656, "alpha": 103.24, "beta": 94.14, "gamma": 89.88}, "sites": [["Bi", "1a", 0, 0, 0], ["Bi", "1a", 0.0015, 0.4763, 0.9748], ["Bi", "1a", 0.1232, 0.5371, 0.6171], ["Bi", "1a", 0.1406, 0.034, 0.585], ["Bi", "1a", 0.2925, 0.9032, 0.7952], ["Bi", "1a", 0.3558, 0.3866, 0.7932], ["Bi", "1a", 0.4653, 0.7543, 0.0148], ["Bi", "1a", 0.4717, 0.2506, 0.0156], ["Bi", "1a", 0.6207, 0.8027, 0.6151], ["Bi", "1a", 0.6341, 0.2884, 0.5858], ["Bi", "1a", 0.6558, 0.0942, 0.1995], ["Bi", "1a", 0.7116, 0.5876, 0.1878], ["Bi", "1a", 0.9094, 0.7052, 0.4107], ["Bi", "1a", 0.9807, 0.2176, 0.4032], ["Nb", "1a", 0.1827, 0.8373, 0.1869], ["Nb", "1a", 0.1871, 0.3336, 0.1899], ["Nb", "1a", 0.4289, 0.4612, 0.4153], ["Nb", "1a", 0.4283, 0.9552, 0.409], ["Nb", "1a", 0.828, 0.6408, 0.7931], ["Nb", "1a", 0.832, 0.1337, 0.7889], ["O", "1a", 0.1171, 0.5028, 0.4337], ["O", "1a", 0.1224, 0.9274, 0.4429], ["O", "1a", 0.1278, 0.5774, 0.7581], ["O", "1a", 0.1327, 0.1736, 0.7752], ["O", "1a", 0.1322, 0.5953, 0.1989], ["O", "1a", 0.1592, 0.312, 0.0578], ["O", "1a", 0.1628, 0.7367, 0.0595], ["O", "1a", 0.2405, 0.0745, 0.1568], ["O", "1a", 0.2865, 0.8257, 0.6622], ["O", "1a", 0.3016, 0.9282, 0.2965], ["O", "1a", 0.3054, 0.9779, 0.9635], ["O", "1a", 0.3088, 0.3613, 0.2959], ["O", "1a", 0.3125, 0.4678, 0.9316], ["O", "1a", 0.3326, 0.3179, 0.644], ["O", "1a", 0.3511, 0.217, 0.4355], ["O", "1a", 0.4593, 0.9723, 0.5348], ["O", "1a", 0.4656, 0.6941, 0.39], ["O", "1a", 0.4696, 0.562, 0.5333], ["O", "1a", 0.4891, 0.3628, 0.1545], ["O", "1a", 0.4911, 0.7858, 0.1557], ["O", "1a", 0.5519, 0.0939, 0.8005], ["O", "1a", 0.5569, 0.6995, 0.7945], ["O", "1a", 0.6403, 0.0342, 0.0708], ["O", "1a", 0.6926, 1.0045, 0.3986], ["O", "1a", 0.6964, 0.3936, 0.3994], ["O", "1a", 0.7347, 0.5231, 0.0625], ["O", "1a", 0.7759, 0.1363, 0.6702], ["O", "1a", 0.7879, 0.5348, 0.6638], ["O", "1a", 0.8018, 0.4079, 0.8187], ["O", "1a", 0.8816, 0.7772, 0.5374], ["O", "1a", 0.8963, 0.8797, 0.7609], ["O", "1a", 0.9068, 0.1592, 0.9102], ["O", "1a", 0.9094, 0.8968, 0.1963], ["O", "1a", 0.9101, 0.2941, 0.2004], ["O", "1a", 0.9254, 0.7499, 0.9043], ["O", "1a", 0.9693, 0.2602, 0.5312]], "relaxed_in": "r²SCAN", "starting_structure": "a guess, made by putting other elements into another crystal's structure, and relaxing or resizing it with learned potentials", "slab": {"atoms": 112, "thickness_A": 32.3, "surface_cell": {"a": 6.67, "b": 7.62, "gamma": 89.9}}}, "values": {"mean_surface_energy_J_per_m2": null, "ionisation_energy_eV": null, "electron_affinity_eV": null}, "ground_state": {"method": "r²SCAN", "program": "dft", "energy_above_hull_meV_per_atom": 1, "magnetic_order": "none"}, "notes_on_the_results": {"notes": ["As cut, the slab has an electric field inside, from a polar cut or from charge that passes between its sides, and it wasn't relaxed. Another termination of this face needn't have one. Such a field tilts a slab's levels, and makes its energy depend on its thickness. So its figures are unreliable, and none is given as a value.", "The cut breaks 5.9 Bi–O (2.22 to 2.65 Å) and 2.0 Nb–O (2.01 Å) bonds per nm², besides 3.9 Bi–O (2.72 to 2.77 Å) contacts, for the two new faces together.", "The remaining notes are on the crystal's structure and ground state.", "Without spin–orbit coupling, a wide gap in r²SCAN of an oxide of Bi is typically within about 10% of the measured edge of absorption."], "on_the_method": {"known_error": "None applies, since it gives no value."}}, "run_times": {"this_property": ["The learned potential PET-OMat, first guess at the structure, which DFT may not use (56 atoms): 18 s on 4 vCPUs (AMD EPYC).", "The learned potential PET-OMat, screening and relaxations of candidate slabs, 6 runs: from 4.0 min (at most 128 atoms, 1 face) to 20 min (at most 128 atoms, 9 faces) on 16 vCPUs (AMD EPYC), summing to 48 min.", "r²SCAN single point, 35 runs: from 36 s (56 atoms, 18 k-points) to 27 min (168 atoms, 36 k-points, cell with vacuum) on 16 vCPUs, summing to 4.8 h.", "r²SCAN relaxation in a fixed cell, 4 runs (3 k-points, cell with vacuum): from 76 s (112 atoms, 9 steps) to 3.4 min (168 atoms, 9 steps) on 16 vCPUs, summing to 9.6 min.", "r²SCAN single point with band energies, 4 runs: from 18 s (56 atoms, 9 k-points, bands at 1 k-point) to 13 min (168 atoms, 6 k-points, bands at 17 k-points, cell with vacuum) on 16 vCPUs, summing to 19 min.", "HSE06 single point with band energies (56 atoms, 12 k-points, bands at 2 k-points): 2.3 min on 32 vCPUs (Intel Xeon).", "HSE06 single point (112 atoms, 2 k-points, cell with vacuum): 4.9 min on 16 vCPUs (Intel Xeon).", "Together these used 100 vCPU-hours.", "These runs were for 10 cuts of its faces together."]}}